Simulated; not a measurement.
{"property": "how strain changes a point defect's energies", "host": "fluorite-type CaF2", "formula": "CaF2", "defect": "O on a site of F paired with Y on a site of Ca", "symbol": "O_F–Y_Ca", "method": "Plane-wave PAW DFT, in a supercell of 120 sites with one k-point away from Γ, Gaussian smearing of 0.01 eV and no symmetry, at 0 K and without vibrations, dispersion or spin–orbit coupling. Each charge starts from its own lowest site, structure and spin, which a search of many sites, rebonded shapes and random moves had found in r²SCAN and HSE06, without strain and with an older build. HSE06 relaxed the atoms to 0.005 eV/Å without strain, and to 0.01 at each strain of the series. DD-r²SCAN and r²SCAN each moved the atoms again, without strain. Each method has its own lattice and elastic constants, and its cutoff's middle is 510 eV in HSE06, 570 eV in DD-r²SCAN and 570 eV in r²SCAN. DD-r²SCAN is a dielectric-dependent global hybrid on r²SCAN, whose 45.6% of exact exchange is the inverse of r²SCAN's optical permittivity. G₀W₀ gives only the slope of the host's gap, on r²SCAN's orbitals and lattice and among 4×4×4 k-points. Each relaxed cell was searched for lower electronic states, with an open shell's net spin held. A strained one starts from the unstrained structure and magnetic order, so another form may come lower under strain. Dipoles come from the stress less the perfect supercell's, averaged over the defect's own symmetry. Charged formation energies have Kumagai and Oba's correction, with r²SCAN's static permittivity and its slope in the strain. Their dipoles take the band edge's own slope, in place of the program's estimated offset.", "known_error": "Against measurements, and as a share of their mean size, HSE06 missed the volumes of 12 dopants in Si, Ge, GaAs and diamond by 20% on average, the pressure shifts of 16 levels in Si, Ge, GaAs and InP by 19%, and the traceless dipoles of 6 defects in Si and diamond by 26%, with every clear sign right. Most of those levels' shifts are largely the band's own. No other host was checked, and so no oxide or nitride.", "definitions": "Strain and stress are positive in tension. The conventional cell's a lies along x and its b in the plane of x and y, and tensors are listed as xx, yy, zz, yz, xz and xy. The elastic dipole is minus the formation energy's slope in the strain, with the atoms' chemical potentials fixed. The relaxation volume is that energy's slope in the pressure, where 1 Å³ is 6.24 meV/GPa. It's the crystal's change of volume at a fixed number of sites. An atom's listed neighbours are only its nearest, and may leave out bonds that are over about a tenth longer. A charged defect's values depend on where its electrons go, and have the Fermi level tied to the valence band's top unless they name the conduction band. Where a strain splits either edge, dipoles and slopes take its mean, while the series takes the highest valence state and the lowest conduction one. Under biaxial strain the crystal is a film on the named plane with a free face, and under uniaxial stress a bar along the named direction with free sides, both by linear elasticity. Slopes are for the printed orientation under each equivalent plane or direction. The series takes at each sign the one that lowers the energy most, as if the defect could turn. Each charge is oriented and turned by itself, so the difference of two charges' printed slopes needn't be a level's.", "notes": ["By the search it can also take the charge -2 and +2, at which it wasn't strained.", "All the methods share a supercell and k-point that needn't have the host's symmetry. Where an unpaired electron has nearly equal orbitals to choose from, that can pick one or turn the dipole."], "host_crystal": {"space_group": "Fm-3m", "a_b_c_Å": {"HSE06": [5.468, 5.468, 5.468], "DD-r²SCAN": [5.404, 5.404, 5.404], "r²SCAN": [5.438, 5.438, 5.438]}, "volume_per_atom_Å3": {"HSE06": 13.62, "DD-r²SCAN": 13.15, "r²SCAN": 13.4}, "bulk_modulus_GPa": {"HSE06": 83, "DD-r²SCAN": 95, "r²SCAN": 89}, "elastic_constants_in_HSE06_GPa": {"C11": 165, "C12": 43, "C44": 32}, "band_gap_eV": {"HSE06": 9.34, "DD-r²SCAN": 12.89, "r²SCAN": 8.03}, "gap_under_pressure_meV_per_GPa": {"HSE06": 76.0, "DD-r²SCAN": 70.9, "r²SCAN": 67.1, "G₀W₀": 65.9}, "dipole_to_add_per_unit_charge_for_the_conduction_band_in_HSE06_eV": [6.3, 6.3, 6.3, 0.0, 0.0, 0.0]}, "states": [{"charge": 1, "net_spin_μB": 1, "structure_in_HSE06": {"point_group_within_0.04_Å": "m", "in_words": "One Y has 7 F at 2.26 to 2.30 Å and 1 O at 2.30 Å, and lies on a site of Ca, which in the perfect crystal has 8 neighbours at a mean 2.37 Å. One O has 1 Y at 2.30 Å, 3 Ca at 2.45 to 2.51 Å and 4 F at 2.52 to 2.68 Å, and lies on a site of F, which in the perfect crystal has 4 neighbours at a mean 2.37 Å. The largest moments, in μB, are 0.86 on O.", "nearest_atoms_Å": ["O -0.66 0.67 -0.67", "Y 0.66 -0.67 0.67", "F -0.65 -1.97 1.97", "F 1.87 0.70 -0.70", "F 2.00 -1.94 -0.66", "F 2.00 -1.97 1.98", "F 2.00 0.67 1.94", "F -0.64 -2.01 -0.66", "F -0.64 0.67 2.01", "Ca -2.07 -0.65 -2.17", "Ca -2.07 2.17 0.65", "Ca 0.66 2.18 -2.17", "F -3.32 0.73 -0.73"]}, "Bader_charges_and_volumes_in_HSE06": "Y +2.42 e and 11.8 Å³; O -0.82 e and 15.5 Å³; the perfect host's Ca +1.71 e and 11.4 Å³; the perfect host's F -0.86 e and 14.6 Å³", "elastic_dipole_eV": {"HSE06": [-1.2, 2.1, 2.1, -0.3, 0.0, 0.0], "DD-r²SCAN": [-0.7, 2.5, 2.5, -0.3, 0.1, -0.1], "r²SCAN": [-1.3, 2.7, 2.7, -0.3, 0.0, 0.0]}, "relaxation_volume_Å3": {"HSE06": 2.0, "DD-r²SCAN": 2.5, "r²SCAN": 2.4}, "relaxation_volume_with_the_Fermi_level_at_the_conduction_band_Å3": {"HSE06": 14.2, "DD-r²SCAN": 13.8, "r²SCAN": 13.2}, "slopes_of_the_formation_energy": {"meV_per_%_of_biaxial_strain": {"(0 0 1), (0 1 0)": {"HSE06": 2, "DD-r²SCAN": -4, "r²SCAN": 1}, "(1 0 0)": {"HSE06": -49, "DD-r²SCAN": -55, "r²SCAN": -61}}, "meV_per_%_of_strain_under_uniaxial_stress": {"[1 1 0], [1 -1 0], [1 0 -1], [1 0 1]": {"HSE06": 0, "DD-r²SCAN": -1, "r²SCAN": 0}, "[0 1 1]": {"HSE06": -8, "DD-r²SCAN": -10, "r²SCAN": -12}, "[0 1 -1]": {"HSE06": -18, "DD-r²SCAN": -20, "r²SCAN": -20}}}}, {"charge": 0, "net_spin_μB": 0, "structure_in_HSE06": {"point_group_within_0.1_Å": "3m", "in_words": "One Y has 1 O at 2.09 Å and 7 F at 2.32 to 2.48 Å, and lies 0.17 Å from a site of Ca, which in the perfect crystal has 8 neighbours at a mean 2.37 Å. One O has 1 Y at 2.09 Å and 3 Ca at 2.30 Å, and lies on a site of F, which in the perfect crystal has 4 neighbours at a mean 2.37 Å.", "nearest_atoms_Å": ["O -0.60 0.60 -0.60", "Y 0.60 -0.60 0.60", "Ca -1.98 1.98 0.63", "Ca -1.98 -0.63 -1.98", "Ca 0.63 1.98 -1.98", "F -0.62 -2.14 -0.62", "F 2.14 0.62 -0.62", "F -0.63 0.62 2.14", "F 2.01 -2.01 -0.64", "F -0.64 -2.01 2.01", "F 2.01 0.65 2.00", "F 2.04 -2.03 2.04"]}, "Bader_charges_and_volumes_in_HSE06": "Y +2.36 e and 12.2 Å³; O -1.46 e and 16.9 Å³", "elastic_dipole_eV": {"HSE06": [0.0, 0.0, 0.0, 0.0, 0.0, 0.0], "DD-r²SCAN": [0.3, 0.3, 0.3, 0.0, 0.0, 0.0], "r²SCAN": [0.4, 0.4, 0.4, 0.0, 0.0, 0.0]}, "relaxation_volume_Å3": {"HSE06": 0.0, "DD-r²SCAN": 0.5, "r²SCAN": 0.7}, "slopes_of_the_formation_energy": {"meV_per_%_of_biaxial_strain": {"(0 0 1), (0 1 0), (1 0 0)": {"HSE06": 0, "DD-r²SCAN": -4, "r²SCAN": -5}}, "meV_per_%_of_strain_under_uniaxial_stress": {"[1 1 0], [1 -1 0], [1 0 -1], [0 1 1], [1 0 1], [0 1 -1]": {"HSE06": 0, "DD-r²SCAN": -1, "r²SCAN": -1}}}}], "levels": [{"transition": "(+1/0)", "above_the_valence_band_eV": {"HSE06": 3.17, "DD-r²SCAN": 5.75, "r²SCAN": 2.04}, "growth_of_its_distance_from_the_valence_band_meV_per_GPa": {"HSE06": -12, "DD-r²SCAN": -12, "r²SCAN": -11}, "growth_of_its_distance_from_the_conduction_band_meV_per_GPa": {"HSE06": 88, "DD-r²SCAN": 83, "r²SCAN": 78}}], "agreement_of_the_methods": "Each of the defect's volumes and slopes has 3 methods. Of the 7 that aren't close to zero, they agree on every sign, and their range is a median 13% of the largest size. They agree on the order of the charges' volumes.", "series_in_HSE06": {"hydrostatic_pressure": {"volume_change_%": [-1.5, 0.0, 1.5], "pressure_GPa": [1.3, 0.0, -1.21], "band_gap_eV": [9.437, 9.341, 9.246], "charge_+1": {"change_in_formation_energy_meV": [16, 0, -15], "the_same_at_the_conduction_band_meV": [112, 0, -109], "mean_distance_from_Y_to_its_7_nearest_F_Å": [2.276, 2.283, 2.29], "mean_distance_from_O_to_its_1_nearest_Y_Å": [2.293, 2.299, 2.306]}, "charge_0": {"change_in_formation_energy_meV": [1, 0, 1], "mean_distance_from_Y_to_its_1_nearest_O_Å": [2.086, 2.091, 2.096], "mean_distance_from_O_to_its_1_nearest_Y_Å": [2.086, 2.091, 2.096]}, "(+1/0)_above_the_valence_band_eV": [3.155, 3.171, 3.186]}, "biaxial_strain_on_(0 0 1)_unless_another_is_named": {"strain_%": [-2.0, -1.0, 0.0, 1.0, 2.0], "stress_GPa": [-3.94, -1.91, 0.0, 1.8, 3.49], "volume_change_per_unit_strain": 1.48, "band_gap_eV": [9.45, 9.402, 9.341, 9.188, 9.03], "rise_of_the_valence_top_beyond_its_mean_slope_meV": [63, 29, 0, 56, 113], "charge_+1": {"plane": ["(0 0 1)", "(0 0 1)", null, "(1 0 0)", "(1 0 0)"], "change_in_formation_energy_meV": [57, 27, 0, 6, 15], "the_same_at_the_conduction_band_meV": [166, 88, 0, -146, -296], "mean_distance_from_Y_to_its_7_nearest_F_Å": [2.268, 2.276, 2.283, 2.29, 2.297], "mean_distance_from_O_to_its_1_nearest_Y_Å": [2.287, 2.294, 2.299, 2.308, 2.317]}, "charge_0": {"change_in_formation_energy_meV": [7, 2, 0, 2, 6], "mean_distance_from_Y_to_its_1_nearest_O_Å": [2.082, 2.086, 2.091, 2.096, 2.099], "mean_distance_from_O_to_its_1_nearest_Y_Å": [2.082, 2.086, 2.091, 2.096, 2.099]}, "(+1/0)_above_the_valence_band_eV": [3.12, 3.146, 3.171, 3.166, 3.161]}, "uniaxial_stress_along_[1 1 0]_unless_another_is_named": {"strain_%": [-1.0, 0.0, 1.0], "stress_GPa": [-0.98, 0.0, 0.94], "volume_change_per_unit_strain": 0.38, "band_gap_eV": [9.358, 9.341, 9.302], "rise_of_the_valence_top_beyond_its_mean_slope_meV": [7, 0, 14], "charge_+1": {"direction": ["[1 1 0]", null, "[0 1 -1]"], "change_in_formation_energy_meV": [7, 0, -3], "the_same_at_the_conduction_band_meV": [24, 0, -41], "mean_distance_from_Y_to_its_7_nearest_F_Å": [2.28, 2.283, 2.284], "mean_distance_from_O_to_its_1_nearest_Y_Å": [2.302, 2.299, 2.302]}, "charge_0": {"change_in_formation_energy_meV": [0, 0, 0], "mean_distance_from_Y_to_its_1_nearest_O_Å": [2.092, 2.091, 2.089], "mean_distance_from_O_to_its_1_nearest_Y_Å": [2.092, 2.091, 2.089]}, "(+1/0)_above_the_valence_band_eV": [3.164, 3.171, 3.173]}}, "run_times": ["HSE06 relaxation and search for lower states of the perfect supercell, in the DFT code (120 atoms): 22 s on one H200.", "HSE06 relaxation and search for lower states, in the DFT code, 2 runs (120 atoms): 25 to 39 s each on one H100.", "HSE06 relaxations and searches for lower states under strain of the perfect supercell, in the DFT code, 5 runs (120 atoms): 40 to 62 s each on one H200.", "HSE06 relaxations and searches for lower states under strain, in the DFT code, 2 runs (120 atoms): 137 to 233 s each on one H100.", "DD-r²SCAN relaxation and search for lower states of the perfect supercell, in the DFT code (120 atoms): 37 s on one H200.", "DD-r²SCAN relaxation and search for lower states, in the DFT code, 2 runs (120 atoms): 47 to 69 s each on one H100.", "r²SCAN relaxation and search for lower states of the perfect supercell, in the DFT code (120 atoms): 142 s on 8 vCPUs (AMD EPYC).", "r²SCAN relaxation and search for lower states, in the DFT code, 2 runs (120 atoms): 223 to 357 s each on 8 vCPUs (AMD EPYC 9755)."]}